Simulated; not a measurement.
{"material": "P4₂/mnm SnO₂(110) on F-43m AlP(110)", "family": "junctions of semiconductors and insulators", "design": {"substrate": "AlP", "film": "SnO2", "fit": 1}, "method": "One abrupt interface between two stoichiometric slabs in vacuum, at 0 K, with the film strained to the substrate. Each crystal was relaxed beforehand in r²SCAN+rVV10 in VASP. The learned potential PET-MAD ranked its faces and endings, and with D3 chose the arrangement, and but for a ferromagnet set the film's thinning and inner displacements and each slab's far face, which DFT holds as they are. r²SCAN+rVV10 in our DFT code (PAW, 480 eV, dipole correction) relaxed up to 6 Å on each side of the interface, and the same atoms of each slab alone, for up to three pairs of endings. The values are those of the pair with the highest work of separation less what its two cuts cost in the potential. Band edges are those of the unstrained bulk crystals in HSE06, plus any spin–orbit shift from r²SCAN in VASP, lined up by the atoms' potentials in each slab's middle, and followed to the interface along any field there.", "check_against_measurements": {"summary": "The valence offsets were compared with published measurements on 103 pairs, whatever face was measured, and the conduction offsets on 40, many of them derived from measured gaps. They were 0.91 and 0.93 eV off (root mean square). Half of the valence offsets were within 0.38 eV, but 19 missed by over 1 eV, and the worst by 3.9 eV. Sorted afterwards, those with a face that is said to be made neutral by a partly filled plane, or with a warning of a field, did no better than predicting no change, and those with a gap of over 6 eV were about 1.2 eV off. The work and the dipole are unchecked. About a fifth of the library was added after this comparison: most of its magnets, ordered alloys and semimetals, every crystal of over 24 atoms, and those with Pr, Nd or a noble gas.", "properties": {"valence offset": {"bar": "missed, with a mean error in a change of 0.92 eV, against a bar of 0.35 and 1.76 for predicting no change", "least_change_taken_as_resolved": "0.95 eV"}, "conduction offset": {"bar": "missed, with a mean error in a change of 0.70 eV, against a bar of 0.35 and 1.42 for predicting no change", "least_change_taken_as_resolved": "0.95 eV"}}}, "known_limit": "Our DFT code often warns that a k-mesh, which is shifted off Γ, lacks the crystal's symmetry. For 107 bulk crystals with that warning, the HSE06 gaps were within 0.1 eV of VASP's. Its effect on the slabs is untested.", "warnings": ["Nothing tests whether the two crystals would react, or whether this interface could be grown. Other faces, endings or oxygen contents can give very different values."], "substrate": {"formula": "AlP", "space_group": "F-43m", "lattice_lengths_A": [5.464, 5.464, 5.464], "face": "(110)", "cells_in_the_ending": 1, "outer_planes_before_relaxing": "AlP, AlP at 1.9 Å", "hse06_gap_eV": 2.27, "spin_orbit_coupling_included": false, "bare_ionisation_energy_eV": 6.28, "bare_electron_affinity_eV": 4.02}, "film": {"formula": "SnO2", "space_group": "P4_2/mnm", "lattice_lengths_A": [4.752, 4.752, 3.205], "face": "(110)", "cells_in_the_ending": 1, "outer_planes_before_relaxing": "O, Sn₂O₂ at 1.3 Å, O at 2.6 Å", "hse06_gap_eV": 2.85, "spin_orbit_coupling_included": true, "bare_ionisation_energy_eV": 9.23, "bare_electron_affinity_eV": 6.38}, "fit": "3 cells of SnO₂(110) on 3 of AlP(110), with [1-10] along [1-1-2], in 63.3 Å² and 168 atoms; the film is strained by −0.4% and −1.6% in the plane and +0.8% along its normal", "values": {"valence_offset_eV": -1.94, "conduction_offset_eV": -1.35, "work_of_separation_J_per_m2": 1.75, "shortest_distance_across_A": 1.69, "interface_dipole_eV": 1.01, "alignment": "staggered (type II), with the lower conduction edge in SnO₂ and the higher valence edge in AlP"}, "standard_errors": {}, "definitions": {"valence_offset_eV": "The film's valence edge less the substrate's.", "conduction_offset_eV": "The film's conduction edge less the substrate's.", "work_of_separation_J_per_m2": "The energy to part the interface into two relaxed slabs, with the film still strained.", "shortest_distance_across_A": "The shortest distance between an atom of the substrate and one of the film.", "interface_dipole_eV": "How far joining raises the film's levels against the substrate's, from where a common vacuum level puts them."}, "search": ["the learned potential PET-MAD, with D3's dispersion, relaxed 32 placings, and has a work of separation of 1.66 J/m² for this one", "AlP ends, before relaxing and in one cell of its face, in AlP, AlP at 1.9 Å", "SnO₂ ends, before relaxing and in one cell of its face, in O, Sn₂O₂ at 1.3 Å, O at 2.6 Å"], "other_endings": [], "bonding": "shortest distance across 1.69 Å (O–P, the film's atom first); contacts within 1.17 times their covalent radii and 0.7 Å of both atoms' shortest: O–P 1.6 per nm² at 1.69 Å, O–Al 3.2 per nm² at 1.75–1.83 Å, Sn–P 1.6 per nm² at 2.67 Å, Sn–Al 1.6 per nm² at 2.68 Å", "structure": {"cell_A": [[3.863, 5.464, 0.0], [-7.727, 5.464, 0.0], [0.0, 0.0, 51.84]], "symbols": "Al P Al P Al P Al P Al P Al P Al P Al P Al P Al P Al P Al P Al P Al P Al P Al P Al P Al P Al P Al P Al P Al P Al P Al P Al P Al P Al P Al P Al P Al P O Sn Sn O O O O Sn Sn O O O O Sn Sn O O O O Sn Sn O O O O Sn Sn O O O O Sn Sn O O O O Sn Sn O O O O Sn Sn O O O O Sn Sn O O O O Sn Sn O O O O Sn Sn O O O O Sn Sn O O O O Sn Sn O O O O Sn Sn O O O O Sn Sn O O O O Sn Sn O O O O Sn Sn O O O O Sn Sn O O O", "substrate_atoms": 60, "positions_from_the_learned_potential_A": [[-1.94, 7.79, 7.28], [-3.87, 6.69, 6.67], [-3.86, 5.47, 8.69], [-1.93, 9.56, 8.79], [-1.93, 8.18, 10.72], [-3.86, 6.81, 10.69], [-3.86, 5.46, 12.63], [-5.8, 4.1, 12.63], [-1.93, 8.2, 14.56], [-3.86, 6.83, 14.56], [-3.86, 5.46, 16.5], [-5.8, 4.1, 16.5], [-1.93, 8.2, 18.43], [-3.86, 6.83, 18.43], [-3.92, 5.42, 20.33], [-1.97, 9.51, 20.35], [-2.05, 8.06, 22.23], [-3.97, 6.71, 22.29], [-4.12, 5.09, 24.02], [-2.17, 9.24, 24.17], [-5.8, 7.79, 7.28], [-0.0, 1.22, 6.67], [-0.0, 0.0, 8.69], [1.93, 4.1, 8.79], [-5.79, 8.18, 10.72], [0.0, 1.34, 10.69], [0.0, 0.0, 12.63], [1.93, 4.1, 12.63], [1.93, 2.73, 14.56], [0.0, 1.37, 14.56], [0.0, 0.0, 16.5], [1.93, 4.1, 16.5], [1.93, 2.73, 18.43], [-0.0, 1.37, 18.43], [-7.69, 5.49, 20.36], [1.98, 4.12, 20.38], [-5.71, 8.32, 22.4], [0.11, 1.48, 22.23], [-7.52, 5.66, 24.18], [2.1, 4.38, 24.27], [-1.94, 2.33, 7.28], [-0.0, 6.69, 6.67], [-0.0, 5.47, 8.69], [-1.93, 4.1, 8.79], [-1.93, 2.72, 10.72], [0.0, 6.81, 10.69], [-0.0, 5.46, 12.63], [-1.93, 4.1, 12.63], [-1.93, 2.73, 14.56], [0.0, 6.83, 14.56], [-0.0, 5.46, 16.5], [-1.93, 4.1, 16.5], [-1.93, 2.73, 18.43], [0.0, 6.83, 18.43], [0.02, 5.44, 20.35], [-1.94, 4.11, 20.36], [-1.9, 2.68, 22.24], [-0.02, 6.86, 22.22], [0.07, 5.6, 24.2], [-1.89, 4.19, 24.09], [2.57, 4.4, 45.17], [0.64, 1.66, 43.71], [1.28, 5.31, 43.99], [-1.37, 1.56, 43.97], [0.07, 3.59, 43.99], [2.57, 4.39, 42.53], [0.64, 1.67, 41.72], [2.57, 4.4, 40.48], [-0.65, 2.58, 40.38], [0.53, 4.24, 40.42], [2.04, 6.38, 40.43], [0.64, 1.67, 39.11], [2.57, 4.4, 38.37], [0.64, 1.67, 37.05], [1.29, 5.31, 37.05], [-1.4, 1.51, 37.05], [0.11, 3.65, 37.05], [2.57, 4.4, 35.73], [0.64, 1.67, 34.99], [2.57, 4.4, 33.67], [-0.65, 2.58, 33.67], [0.54, 4.25, 33.66], [2.04, 6.38, 33.67], [0.64, 1.67, 32.34], [2.57, 4.4, 31.6], [0.65, 1.67, 30.32], [1.28, 5.31, 30.27], [-1.39, 1.51, 30.25], [0.1, 3.64, 30.28], [2.55, 4.36, 28.96], [0.7, 1.69, 28.23], [2.5, 4.33, 26.9], [-0.63, 2.49, 26.93], [0.47, 4.16, 26.96], [2.07, 6.33, 26.96], [0.57, 1.39, 25.5], [-0.0, 6.22, 45.17], [-1.94, 3.48, 43.71], [-1.29, 7.13, 43.99], [-3.94, 3.38, 43.97], [-2.51, 5.41, 43.99], [-0.01, 6.21, 42.53], [-1.93, 3.49, 41.72], [-0.0, 6.22, 40.48], [-3.22, 4.4, 40.38], [-2.05, 6.06, 40.42], [-0.53, 8.2, 40.43], [-1.93, 3.49, 39.11], [-0.0, 6.22, 38.37], [-1.93, 3.49, 37.05], [-1.29, 7.13, 37.05], [-3.97, 3.34, 37.05], [-2.47, 5.47, 37.05], [-0.0, 6.22, 35.73], [-1.93, 3.49, 34.99], [-0.0, 6.22, 33.67], [-3.22, 4.4, 33.67], [-2.04, 6.07, 33.66], [-0.54, 8.2, 33.67], [-1.93, 3.49, 32.34], [-0.0, 6.22, 31.6], [-1.93, 3.48, 30.32], [-1.29, 7.13, 30.27], [-3.97, 3.33, 30.26], [-2.47, 5.45, 30.23], [0.0, 6.23, 28.91], [-1.9, 3.44, 28.23], [-0.01, 6.25, 26.81], [-3.19, 4.46, 27.1], [-2.07, 6.14, 26.97], [-0.51, 8.29, 26.95], [-2.0, 3.44, 25.59], [-2.58, 8.04, 45.17], [-4.51, 5.31, 43.71], [-3.87, 8.95, 43.99], [-6.52, 5.2, 43.97], [-5.08, 7.23, 43.99], [-2.58, 8.03, 42.53], [-4.51, 5.31, 41.72], [-2.58, 8.04, 40.48], [-5.8, 6.22, 40.38], [-4.63, 7.88, 40.42], [-3.11, 10.02, 40.43], [-4.51, 5.31, 39.11], [-2.58, 8.04, 38.37], [-4.51, 5.31, 37.05], [-3.87, 8.96, 37.05], [-6.55, 5.16, 37.05], [-5.05, 7.29, 37.05], [-2.58, 8.04, 35.73], [-4.51, 5.31, 34.99], [-2.58, 8.04, 33.67], [-5.8, 6.22, 33.67], [-4.61, 7.89, 33.66], [-3.11, 10.02, 33.67], [-4.51, 5.31, 32.34], [-2.58, 8.04, 31.6], [-4.52, 5.31, 30.34], [-3.87, 8.96, 30.3], [-6.56, 5.16, 30.28], [-5.04, 7.28, 30.29], [-2.58, 8.06, 28.96], [-4.55, 5.32, 28.29], [-2.54, 8.13, 26.91], [-5.78, 6.22, 26.96], [-4.58, 7.87, 26.85], [-3.16, 10.06, 26.97], [-4.3, 5.51, 25.71]], "relaxed_positions_A": [[-1.94, 7.79, 7.28], [-3.87, 6.69, 6.67], [-3.86, 5.47, 8.69], [-1.93, 9.56, 8.79], [-1.93, 8.18, 10.72], [-3.86, 6.81, 10.69], [-3.86, 5.46, 12.63], [-5.8, 4.1, 12.63], [-1.93, 8.2, 14.56], [-3.86, 6.83, 14.56], [-3.86, 5.46, 16.5], [-5.8, 4.1, 16.5], [-1.93, 8.2, 18.43], [-3.86, 6.83, 18.43], [-3.92, 5.42, 20.34], [-1.97, 9.51, 20.36], [-2.05, 8.06, 22.25], [-3.98, 6.7, 22.31], [-4.13, 5.09, 24.04], [-2.2, 9.23, 24.22], [-5.8, 7.79, 7.28], [-0.0, 1.22, 6.67], [-0.0, 0.0, 8.69], [1.93, 4.1, 8.79], [-5.79, 8.18, 10.72], [0.0, 1.34, 10.69], [0.0, 0.0, 12.63], [1.93, 4.1, 12.63], [1.93, 2.73, 14.56], [0.0, 1.37, 14.56], [0.0, 0.0, 16.5], [1.93, 4.1, 16.5], [1.93, 2.73, 18.43], [0.0, 1.37, 18.43], [-7.7, 5.49, 20.37], [1.97, 4.12, 20.39], [-5.71, 8.32, 22.41], [0.11, 1.48, 22.25], [-7.54, 5.68, 24.21], [2.1, 4.38, 24.29], [-1.94, 2.33, 7.28], [-0.0, 6.69, 6.67], [-0.0, 5.47, 8.69], [-1.93, 4.1, 8.79], [-1.93, 2.72, 10.72], [0.0, 6.81, 10.69], [0.0, 5.46, 12.63], [-1.93, 4.1, 12.63], [-1.93, 2.73, 14.56], [0.0, 6.83, 14.56], [0.0, 5.46, 16.5], [-1.93, 4.1, 16.5], [-1.93, 2.73, 18.43], [0.0, 6.83, 18.43], [0.02, 5.45, 20.35], [-1.94, 4.11, 20.36], [-1.9, 2.69, 22.26], [-0.01, 6.86, 22.24], [0.07, 5.59, 24.2], [-1.9, 4.19, 24.11], [2.57, 4.41, 45.19], [0.64, 1.67, 43.73], [1.28, 5.31, 44.01], [-1.37, 1.56, 43.99], [0.07, 3.6, 44.01], [2.57, 4.4, 42.55], [0.64, 1.68, 41.74], [2.57, 4.41, 40.5], [-0.65, 2.59, 40.41], [0.53, 4.25, 40.45], [2.04, 6.39, 40.45], [0.64, 1.68, 39.14], [2.57, 4.41, 38.4], [0.64, 1.68, 37.07], [1.29, 5.32, 37.07], [-1.39, 1.52, 37.07], [0.11, 3.65, 37.07], [2.58, 4.41, 35.75], [0.64, 1.68, 35.01], [2.58, 4.41, 33.69], [-0.64, 2.59, 33.69], [0.54, 4.25, 33.69], [2.04, 6.39, 33.69], [0.64, 1.68, 32.37], [2.57, 4.41, 31.62], [0.66, 1.69, 30.33], [1.28, 5.32, 30.28], [-1.38, 1.52, 30.29], [0.11, 3.65, 30.32], [2.56, 4.37, 28.99], [0.71, 1.71, 28.26], [2.5, 4.35, 26.93], [-0.61, 2.51, 26.96], [0.48, 4.18, 27.02], [2.09, 6.36, 27.01], [0.57, 1.42, 25.53], [-0.0, 6.23, 45.19], [-1.94, 3.49, 43.73], [-1.29, 7.13, 44.01], [-3.94, 3.39, 43.99], [-2.51, 5.42, 44.01], [-0.01, 6.22, 42.55], [-1.93, 3.5, 41.74], [-0.0, 6.23, 40.5], [-3.22, 4.41, 40.41], [-2.05, 6.07, 40.45], [-0.53, 8.21, 40.45], [-1.93, 3.5, 39.14], [-0.0, 6.23, 38.4], [-1.93, 3.5, 37.07], [-1.29, 7.14, 37.07], [-3.97, 3.34, 37.07], [-2.47, 5.48, 37.07], [0.0, 6.23, 35.75], [-1.93, 3.5, 35.01], [0.0, 6.23, 33.69], [-3.22, 4.41, 33.69], [-2.04, 6.07, 33.69], [-0.54, 8.21, 33.69], [-1.93, 3.5, 32.37], [-0.0, 6.23, 31.62], [-1.93, 3.49, 30.33], [-1.28, 7.14, 30.27], [-3.96, 3.35, 30.3], [-2.47, 5.47, 30.27], [0.01, 6.24, 28.93], [-1.9, 3.46, 28.26], [0.01, 6.29, 26.79], [-3.18, 4.48, 27.12], [-2.07, 6.16, 27.01], [-0.51, 8.32, 27.01], [-1.99, 3.45, 25.62], [-2.58, 8.05, 45.19], [-4.51, 5.31, 43.73], [-3.87, 8.96, 44.01], [-6.52, 5.21, 43.99], [-5.08, 7.24, 44.01], [-2.58, 8.04, 42.55], [-4.51, 5.32, 41.74], [-2.58, 8.05, 40.5], [-5.8, 6.23, 40.41], [-4.62, 7.89, 40.45], [-3.11, 10.03, 40.45], [-4.51, 5.32, 39.14], [-2.58, 8.05, 38.4], [-4.51, 5.32, 37.07], [-3.86, 8.96, 37.07], [-6.54, 5.16, 37.07], [-5.04, 7.3, 37.07], [-2.58, 8.05, 35.75], [-4.51, 5.32, 35.01], [-2.57, 8.05, 33.69], [-5.79, 6.23, 33.69], [-4.61, 7.9, 33.69], [-3.11, 10.03, 33.69], [-4.51, 5.32, 32.37], [-2.58, 8.05, 31.62], [-4.52, 5.32, 30.35], [-3.86, 8.97, 30.31], [-6.56, 5.18, 30.33], [-5.04, 7.3, 30.34], [-2.58, 8.08, 28.98], [-4.55, 5.35, 28.32], [-2.53, 8.15, 26.89], [-5.77, 6.24, 26.97], [-4.58, 7.9, 26.88], [-3.15, 10.08, 27.02], [-4.3, 5.52, 25.73]], "largest_force_eV_per_A": 0.023}, "run_times": ["structure search with the learned potential PET-MAD and D3 (168 atoms): 464 s on 16 vCPUs (AMD EPYC).", "r²SCAN+rVV10 potentials and edges of a bulk crystal in our DFT code, 2 runs (2 to 6 atoms): 6 to 12 s each on 16 vCPUs (AMD EPYC, Intel Xeon).", "HSE06 band edges of a bulk crystal in our DFT code, 2 runs (2 to 6 atoms): 4 to 5 s each on 16 vCPUs (AMD EPYC).", "r²SCAN+rVV10 relaxation of a slab in our DFT code, 3 runs (60 to 168 atoms): 53 to 556 s each on 16 vCPUs (AMD EPYC, Intel Xeon).", "r²SCAN+rVV10 single point of a slab in our DFT code, 3 runs (60 to 168 atoms): 16 to 308 s each on 16 vCPUs (AMD EPYC, Intel Xeon)."]}